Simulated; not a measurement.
{"formula": "CaRh2Al8", "space_group": "Pbam", "property": "plasma frequency and Fermi velocity", "method": {"name": "r²SCAN", "program": "The DFT code and BoltzTraP2 26.3.1", "known_error": "In our tests on 28 metals, its plasma frequencies missed the measured ones by 13% in the median and were mostly too high, most of all in the magnets Fe and FeSn, at 1.7 and 2.6 times the measured."}, "notes": ["BoltzTraP2 interpolated the bands from 2448 irreducible k-points. The sums over the Fermi surface are at 300 K, without spin–orbit coupling. The plasma frequency is Drude's, unscreened. All electrons are taken to have one mean free path λ, which isn't calculated. Correlations that make electrons heavier are left out."], "structure": {"cell": {"a": 12.589, "b": 14.712, "c": 4.077}, "sites": [["Ca", "4g", 0.1577, 0.1812, 0], ["Rh", "4g", 0.0345, 0.5959, 0], ["Rh", "4g", 0.153, 0.9037, 0], ["Al", "2a", 0, 0, 0], ["Al", "2d", 0, 0.5, 0.5], ["Al", "4g", 0.0983, 0.7476, 0], ["Al", "4g", 0.1599, 0.4569, 0], ["Al", "4h", 0.0246, 0.8675, 0.5], ["Al", "4h", 0.0473, 0.3164, 0.5], ["Al", "4h", 0.1632, 0.6226, 0.5], ["Al", "4h", 0.1682, 0.0108, 0.5], ["Al", "4h", 0.2382, 0.8237, 0.5]], "relaxed_in": "r²SCAN", "starting_structure": "a guess, made by putting other elements into a known structure and scaling its cell"}, "values": {"plasma_frequency_eV": 2.76, "rms_fermi_velocity_1e5_m_per_s": 5.92, "resistivity_times_mean_free_path_1e-16_ohm_m2": 40.2, "lowest_plasma_frequency_eV": 1.44, "highest_plasma_frequency_eV": 4.25, "resistivity_times_mean_free_path_along_best_axis_1e-16_ohm_m2": 17.9, "resistivity_times_mean_free_path_along_worst_axis_1e-16_ohm_m2": 111}, "ground_state": {"method": "r²SCAN", "program": "dft", "energy_above_hull_meV_per_atom": 4, "magnetic_order": "none"}, "notes_on_the_results": {"notes": ["The plasma frequency is 4.25 eV along c, 1.62 along b and 1.44 along a, with a root mean square of 2.76. On their own k-mesh, these sums have 0.14 states per eV and atom at the Fermi level.", "The resistivity times λ is 17.9 × 10⁻¹⁶ Ω m² along c, 103 along b and 111 along a, with a harmonic mean of 40.2."]}, "run_times": {"this_property": ["r²SCAN single point with band energies, 16 runs (44 atoms, 56 k-points): from 39 s (bands at 30 k-points) to 4.2 min (bands at 320 k-points) on 16 vCPUs (Intel Xeon), summing to 38 min.", "BoltzTraP2, band interpolation and Boltzmann transport, 6 runs (44 atoms, 16 bands): from 2 s (30 irreducible k-points) to 37 s (2,448 irreducible k-points) on 4 vCPUs (AMD EPYC), summing to 55 s.", "Together these used 10 vCPU-hours."]}}